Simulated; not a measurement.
{"series": "Selective deposition: HfCpCl₃ [trichloro(cyclopentadienyl)hafnium] on a layer of each inhibitor on amorphous SiO₂ with 4.1 OH per nm²", "what_changes": "the inhibitor", "about": "These values are gathered from the members' own records, and the series may have further members that aren't given here. A pair of members is compared in the methods that have both. The methods disagree on it if two put it in opposite orders, each by more than any stated margin, and it's otherwise too close to tell if one is within that margin. Signs are counted likewise. A percentage is null where the mean size is within the margin. Agreement between methods doesn't show that they're right.", "quantities": [{"quantity": "the whole precursor's adsorption energy on the full layer, in eV", "methods_and_checks": ["Plane-wave PAW DFT on slabs in the DFT code. Learned potentials proposed the structures, r²SCAN+rVV10 converged them, and any other method is a single point on those. Energies have no zero-point terms. Each member has the fastest of its searched reactions, by transition-state theory at 250 °C and 10 Pa, so the sort can change along the series. A product can fall back until its by-product leaves, or until a further step uses it up, which is assumed to take a second. An H atom that splits off an arriving molecule on a metal is assumed not to return. The layer is one packing in a small periodic cell, on an ideal slab, and a missing molecule repeats in every cell. A real layer has a range of gaps, and boundaries and dirt, and can spread aside to make room. A co-reactant can also change it, as by hydrolysing a silane's remaining ligands. So these numbers don't say whether a real film grows. No barrier in a layer has been checked against a measurement. Forty cases on layers were searched again, from another seed and with twice the effort. In r²SCAN+rVV10, 76 bound states moved by 0.06 eV on average (5% of the binding), and three were lower by 0.2 to 0.9 eV. 126 reactions' tops moved by 0.15 eV (13% of their mean distance from the gas's level): 12 were lower by 0.2 to 1.3 eV, and 14 higher by 0.2 to 1.0. So the fastest rate at 250 °C moved over a hundredfold on 17 of 75 faces. Both searches share their potentials and their rules for sites, and can miss the same path. These are calculated steps on ideal slabs, and no forecast of whether or where a film grows, even where the methods agree. A rule that we built on such steps called 22 of 50 published cases of selective deposition rightly (44%), where always saying “no selectivity” gets 25."], "members": [{"member": "AcOH [acetic acid]", "r²SCAN+rVV10": -0.92, "rev-vdW-DF2": -0.78, "optB88-vdW": -1.05, "HSE06-D3(BJ)": -0.99, "ωB97M-V": -1.01}, {"member": "SiMe₂(NMe₂)₂ [bis(dimethylamino)dimethylsilane]", "r²SCAN+rVV10": -0.77, "rev-vdW-DF2": -0.71, "optB88-vdW": -1.0, "HSE06-D3(BJ)": -0.86, "ωB97M-V": -0.87}, {"member": "SiMe₃(NMe₂) [(dimethylamino)trimethylsilane]", "r²SCAN+rVV10": -0.57, "rev-vdW-DF2": -0.49, "optB88-vdW": -0.76, "HSE06-D3(BJ)": -0.66, "ωB97M-V": -0.69}], "agreement": {"margin": 0.1, "all methods": {"on_each_member's_sign": {"agree": 3, "disagree": 0}, "on_each_pair's_order": {"agree": 2, "disagree": 0, "too_close_to_tell": 1}}, "rev-vdW-DF2 against r²SCAN+rVV10": {"on_each_member's_sign": {"agree": 3, "disagree": 0}, "on_each_pair's_order": {"agree": 2, "disagree": 0, "too_close_to_tell": 1}, "mean_difference": 0.0933, "mean_absolute_difference_as_percent_of_the_mean_size": 12.4, "mean_absolute_difference_in_changes_between_members_as_percent_of_their_mean_size": 22.9}, "optB88-vdW against r²SCAN+rVV10": {"on_each_member's_sign": {"agree": 3, "disagree": 0}, "on_each_pair's_order": {"agree": 2, "disagree": 0, "too_close_to_tell": 1}, "mean_difference": -0.183, "mean_absolute_difference_as_percent_of_the_mean_size": 24.3, "mean_absolute_difference_in_changes_between_members_as_percent_of_their_mean_size": 28.6}, "HSE06-D3(BJ) against r²SCAN+rVV10": {"on_each_member's_sign": {"agree": 3, "disagree": 0}, "on_each_pair's_order": {"agree": 3, "disagree": 0}, "mean_difference": -0.0833, "mean_absolute_difference_as_percent_of_the_mean_size": 11.1, "mean_absolute_difference_in_changes_between_members_as_percent_of_their_mean_size": 5.7}, "ωB97M-V against r²SCAN+rVV10": {"on_each_member's_sign": {"agree": 3, "disagree": 0}, "on_each_pair's_order": {"agree": 3, "disagree": 0}, "mean_difference": -0.103, "mean_absolute_difference_as_percent_of_the_mean_size": 13.7, "mean_absolute_difference_in_changes_between_members_as_percent_of_their_mean_size": 8.6}}}, {"quantity": "the energy of the fastest reaction's top on the full layer, from the reactants, in eV", "methods_and_checks": ["Plane-wave PAW DFT on slabs in the DFT code. Learned potentials proposed the structures, r²SCAN+rVV10 converged them, and any other method is a single point on those. Energies have no zero-point terms. Each member has the fastest of its searched reactions, by transition-state theory at 250 °C and 10 Pa, so the sort can change along the series. A product can fall back until its by-product leaves, or until a further step uses it up, which is assumed to take a second. An H atom that splits off an arriving molecule on a metal is assumed not to return. The layer is one packing in a small periodic cell, on an ideal slab, and a missing molecule repeats in every cell. A real layer has a range of gaps, and boundaries and dirt, and can spread aside to make room. A co-reactant can also change it, as by hydrolysing a silane's remaining ligands. So these numbers don't say whether a real film grows. No barrier in a layer has been checked against a measurement. Forty cases on layers were searched again, from another seed and with twice the effort. In r²SCAN+rVV10, 76 bound states moved by 0.06 eV on average (5% of the binding), and three were lower by 0.2 to 0.9 eV. 126 reactions' tops moved by 0.15 eV (13% of their mean distance from the gas's level): 12 were lower by 0.2 to 1.3 eV, and 14 higher by 0.2 to 1.0. So the fastest rate at 250 °C moved over a hundredfold on 17 of 75 faces. Both searches share their potentials and their rules for sites, and can miss the same path. These are calculated steps on ideal slabs, and no forecast of whether or where a film grows, even where the methods agree. A rule that we built on such steps called 22 of 50 published cases of selective deposition rightly (44%), where always saying “no selectivity” gets 25."], "members": [{"member": "AcOH [acetic acid]", "note": "[C₂H₃O₂]* + HfCpCl₃ → Cl* + [C₂H₃O₂]Hf(C₅H₅)Cl₂, where the inhibitor's group is in square brackets.", "r²SCAN+rVV10": 0.16, "rev-vdW-DF2": 0.33, "optB88-vdW": -0.01, "HSE06-D3(BJ)": 0.21, "ωB97M-V": -0.03}, {"member": "SiMe₂(NMe₂)₂ [bis(dimethylamino)dimethylsilane]", "note": "O–H* + HfCpCl₃ → O–Hf(C₅H₅)Cl₂* + HCl.", "r²SCAN+rVV10": 0.28, "rev-vdW-DF2": 0.47, "optB88-vdW": 0.18, "HSE06-D3(BJ)": 0.33, "ωB97M-V": 0.14}, {"member": "SiMe₃(NMe₂) [(dimethylamino)trimethylsilane]", "note": "O–[C₃H₉Si]* + HfCpCl₃ → O–Hf(C₅H₅)Cl₂* + [C₃H₉Si]Cl, where the inhibitor's group is in square brackets.", "r²SCAN+rVV10": 1.43, "rev-vdW-DF2": 1.52, "optB88-vdW": 1.17, "HSE06-D3(BJ)": 1.4, "ωB97M-V": 1.17}], "agreement": {"margin": 0.1, "all methods": {"on_each_member's_sign": {"agree": 2, "disagree": 0, "too_close_to_tell": 1}, "on_each_pair's_order": {"agree": 3, "disagree": 0}}, "rev-vdW-DF2 against r²SCAN+rVV10": {"on_each_member's_sign": {"agree": 3, "disagree": 0}, "on_each_pair's_order": {"agree": 3, "disagree": 0}, "mean_difference": 0.15, "mean_absolute_difference_as_percent_of_the_mean_size": 24.1, "mean_absolute_difference_in_changes_between_members_as_percent_of_their_mean_size": 7.9}, "optB88-vdW against r²SCAN+rVV10": {"on_each_member's_sign": {"agree": 2, "disagree": 0, "too_close_to_tell": 1}, "on_each_pair's_order": {"agree": 3, "disagree": 0}, "mean_difference": -0.177, "mean_absolute_difference_as_percent_of_the_mean_size": 28.3, "mean_absolute_difference_in_changes_between_members_as_percent_of_their_mean_size": 12.6}, "HSE06-D3(BJ) against r²SCAN+rVV10": {"on_each_member's_sign": {"agree": 3, "disagree": 0}, "on_each_pair's_order": {"agree": 3, "disagree": 0}, "mean_difference": 0.0233, "mean_absolute_difference_as_percent_of_the_mean_size": 7.0, "mean_absolute_difference_in_changes_between_members_as_percent_of_their_mean_size": 6.3}, "ωB97M-V against r²SCAN+rVV10": {"on_each_member's_sign": {"agree": 2, "disagree": 0, "too_close_to_tell": 1}, "on_each_pair's_order": {"agree": 3, "disagree": 0}, "mean_difference": -0.197, "mean_absolute_difference_as_percent_of_the_mean_size": 31.6, "mean_absolute_difference_in_changes_between_members_as_percent_of_their_mean_size": 9.4}}}, {"quantity": "the whole precursor's adsorption energy on the layer with one molecule missing, in eV", "methods_and_checks": ["Plane-wave PAW DFT on slabs in the DFT code. Learned potentials proposed the structures, r²SCAN+rVV10 converged them, and any other method is a single point on those. Energies have no zero-point terms. Each member has the fastest of its searched reactions, by transition-state theory at 250 °C and 10 Pa, so the sort can change along the series. A product can fall back until its by-product leaves, or until a further step uses it up, which is assumed to take a second. An H atom that splits off an arriving molecule on a metal is assumed not to return. The layer is one packing in a small periodic cell, on an ideal slab, and a missing molecule repeats in every cell. A real layer has a range of gaps, and boundaries and dirt, and can spread aside to make room. A co-reactant can also change it, as by hydrolysing a silane's remaining ligands. So these numbers don't say whether a real film grows. No barrier in a layer has been checked against a measurement. Forty cases on layers were searched again, from another seed and with twice the effort. In r²SCAN+rVV10, 76 bound states moved by 0.06 eV on average (5% of the binding), and three were lower by 0.2 to 0.9 eV. 126 reactions' tops moved by 0.15 eV (13% of their mean distance from the gas's level): 12 were lower by 0.2 to 1.3 eV, and 14 higher by 0.2 to 1.0. So the fastest rate at 250 °C moved over a hundredfold on 17 of 75 faces. Both searches share their potentials and their rules for sites, and can miss the same path. These are calculated steps on ideal slabs, and no forecast of whether or where a film grows, even where the methods agree. A rule that we built on such steps called 22 of 50 published cases of selective deposition rightly (44%), where always saying “no selectivity” gets 25."], "members": [{"member": "AcOH [acetic acid]", "r²SCAN+rVV10": -0.94, "rev-vdW-DF2": -0.78, "optB88-vdW": -1.02, "HSE06-D3(BJ)": -0.96, "ωB97M-V": -1.03}, {"member": "SiMe₂(NMe₂)₂ [bis(dimethylamino)dimethylsilane]", "r²SCAN+rVV10": -0.71, "rev-vdW-DF2": -0.67, "optB88-vdW": -0.94, "HSE06-D3(BJ)": -0.85, "ωB97M-V": -0.81}, {"member": "SiMe₃(NMe₂) [(dimethylamino)trimethylsilane]", "r²SCAN+rVV10": -0.75, "rev-vdW-DF2": -0.68, "optB88-vdW": -0.97, "HSE06-D3(BJ)": -0.87, "ωB97M-V": -0.84}], "agreement": {"margin": 0.1, "all methods": {"on_each_member's_sign": {"agree": 3, "disagree": 0}, "on_each_pair's_order": {"agree": 0, "disagree": 0, "too_close_to_tell": 3}}, "rev-vdW-DF2 against r²SCAN+rVV10": {"on_each_member's_sign": {"agree": 3, "disagree": 0}, "on_each_pair's_order": {"agree": 1, "disagree": 0, "too_close_to_tell": 2}, "mean_difference": 0.09, "mean_absolute_difference_as_percent_of_the_mean_size": 11.2, "mean_absolute_difference_in_changes_between_members_as_percent_of_their_mean_size": 52.2}, "optB88-vdW against r²SCAN+rVV10": {"on_each_member's_sign": {"agree": 3, "disagree": 0}, "on_each_pair's_order": {"agree": 0, "disagree": 0, "too_close_to_tell": 3}, "mean_difference": -0.177, "mean_absolute_difference_as_percent_of_the_mean_size": 22.1, "mean_absolute_difference_in_changes_between_members_as_percent_of_their_mean_size": 65.2}, "HSE06-D3(BJ) against r²SCAN+rVV10": {"on_each_member's_sign": {"agree": 3, "disagree": 0}, "on_each_pair's_order": {"agree": 1, "disagree": 0, "too_close_to_tell": 2}, "mean_difference": -0.0933, "mean_absolute_difference_as_percent_of_the_mean_size": 11.7, "mean_absolute_difference_in_changes_between_members_as_percent_of_their_mean_size": 52.2}, "ωB97M-V against r²SCAN+rVV10": {"on_each_member's_sign": {"agree": 3, "disagree": 0}, "on_each_pair's_order": {"agree": 2, "disagree": 0, "too_close_to_tell": 1}, "mean_difference": -0.0933, "mean_absolute_difference_as_percent_of_the_mean_size": 11.7, "mean_absolute_difference_in_changes_between_members_as_percent_of_their_mean_size": 4.3}}}, {"quantity": "the energy of the fastest reaction's top on the layer with one molecule missing, from the reactants, in eV", "methods_and_checks": ["Plane-wave PAW DFT on slabs in the DFT code. Learned potentials proposed the structures, r²SCAN+rVV10 converged them, and any other method is a single point on those. Energies have no zero-point terms. Each member has the fastest of its searched reactions, by transition-state theory at 250 °C and 10 Pa, so the sort can change along the series. A product can fall back until its by-product leaves, or until a further step uses it up, which is assumed to take a second. An H atom that splits off an arriving molecule on a metal is assumed not to return. The layer is one packing in a small periodic cell, on an ideal slab, and a missing molecule repeats in every cell. A real layer has a range of gaps, and boundaries and dirt, and can spread aside to make room. A co-reactant can also change it, as by hydrolysing a silane's remaining ligands. So these numbers don't say whether a real film grows. No barrier in a layer has been checked against a measurement. Forty cases on layers were searched again, from another seed and with twice the effort. In r²SCAN+rVV10, 76 bound states moved by 0.06 eV on average (5% of the binding), and three were lower by 0.2 to 0.9 eV. 126 reactions' tops moved by 0.15 eV (13% of their mean distance from the gas's level): 12 were lower by 0.2 to 1.3 eV, and 14 higher by 0.2 to 1.0. So the fastest rate at 250 °C moved over a hundredfold on 17 of 75 faces. Both searches share their potentials and their rules for sites, and can miss the same path. These are calculated steps on ideal slabs, and no forecast of whether or where a film grows, even where the methods agree. A rule that we built on such steps called 22 of 50 published cases of selective deposition rightly (44%), where always saying “no selectivity” gets 25."], "members": [{"member": "AcOH [acetic acid]", "note": "O–H* + HfCpCl₃ → O–Hf(C₅H₅)Cl₂* + HCl.", "r²SCAN+rVV10": -0.26, "rev-vdW-DF2": -0.11, "optB88-vdW": -0.47, "HSE06-D3(BJ)": -0.24, "ωB97M-V": -0.36}, {"member": "SiMe₂(NMe₂)₂ [bis(dimethylamino)dimethylsilane]", "note": "O–H* + HfCpCl₃ → O–Hf(C₅H₅)Cl₂* + HCl.", "r²SCAN+rVV10": -0.01, "rev-vdW-DF2": 0.08, "optB88-vdW": -0.28, "HSE06-D3(BJ)": -0.16, "ωB97M-V": -0.17}, {"member": "SiMe₃(NMe₂) [(dimethylamino)trimethylsilane]", "note": "O–H* + HfCpCl₃ → O–Hf(C₅H₅)Cl₂* + HCl.", "r²SCAN+rVV10": 0.03, "rev-vdW-DF2": 0.13, "optB88-vdW": -0.18, "HSE06-D3(BJ)": -0.04, "ωB97M-V": -0.05}], "agreement": {"margin": 0.1, "all methods": {"on_each_member's_sign": {"agree": 1, "disagree": 1, "too_close_to_tell": 1}, "on_each_pair's_order": {"agree": 1, "disagree": 0, "too_close_to_tell": 2}}, "rev-vdW-DF2 against r²SCAN+rVV10": {"on_each_member's_sign": {"agree": 1, "disagree": 0, "too_close_to_tell": 2}, "on_each_pair's_order": {"agree": 2, "disagree": 0, "too_close_to_tell": 1}, "mean_difference": 0.113, "mean_absolute_difference_as_percent_of_the_mean_size": null, "mean_absolute_difference_in_changes_between_members_as_percent_of_their_mean_size": 20.7}, "optB88-vdW against r²SCAN+rVV10": {"on_each_member's_sign": {"agree": 1, "disagree": 0, "too_close_to_tell": 2}, "on_each_pair's_order": {"agree": 2, "disagree": 0, "too_close_to_tell": 1}, "mean_difference": -0.23, "mean_absolute_difference_as_percent_of_the_mean_size": null, "mean_absolute_difference_in_changes_between_members_as_percent_of_their_mean_size": 20.7}, "HSE06-D3(BJ) against r²SCAN+rVV10": {"on_each_member's_sign": {"agree": 1, "disagree": 0, "too_close_to_tell": 2}, "on_each_pair's_order": {"agree": 1, "disagree": 0, "too_close_to_tell": 2}, "mean_difference": -0.0667, "mean_absolute_difference_as_percent_of_the_mean_size": null, "mean_absolute_difference_in_changes_between_members_as_percent_of_their_mean_size": 58.6}, "ωB97M-V against r²SCAN+rVV10": {"on_each_member's_sign": {"agree": 1, "disagree": 0, "too_close_to_tell": 2}, "on_each_pair's_order": {"agree": 2, "disagree": 0, "too_close_to_tell": 1}, "mean_difference": -0.113, "mean_absolute_difference_as_percent_of_the_mean_size": null, "mean_absolute_difference_in_changes_between_members_as_percent_of_their_mean_size": 27.6}}}]}